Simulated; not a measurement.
{"reaction": "MoOF4 + Si2H6 → MoO(SiH3)F3 + SiH3F", "what": "Silylation in the gas: F on Mo changes places with SiH3 on the Si of Si2H6.", "about": "One reaction of two uncharged molecules in the gas. The first is a precursor for atomic layer or chemical vapour deposition, a fragment of one or the product of its earlier exchanges, and the other a co-reactant, etchant, by-product or radical that it may meet. Such reactions run where doses overlap, and are only analogues of those on a surface. The reaction was listed by rule, so the same pair may react faster in another way, and its molecules may never have been made. Each is taken as a monomer, though some, such as BH3 and many of Al's, dimerise. Formulas show which atoms are joined, and no multiple bonds.", "method": {"program": "PySCF 2.15.1, in Gaussian basis sets with density fitting. Elements beyond Kr have scalar-relativistic core potentials, and lighter ones no relativity.", "search": "The learned potential OrbMol-v2 searched each molecule's shapes, conformers and spins. It sought the path from random guesses with the bonds half made, and by drawing the free molecules together, and followed each saddle down on both sides. Isomers of one complex are taken to interconvert freely.", "structures": "The lowest few forms of each molecule and the lowest path's saddles were relaxed in ωB97X-D3(BJ), in def2-TZVP with def2-SVP on C and H. So were that path's intermediates, and the reactants' complex and the deepest one where the potential binds them by over 34 kJ/mol, in one whole spin. That functional also gave the harmonic vibrations (by finite differences), the dipoles, the Mayer bond orders and the Hirshfeld charges, whose free atoms are spherical, spin-restricted Hartree–Fock ones. A structure that is marked as repeated is ωB97X-V's instead, as are its vibrations.", "energies": "Single points on those structures in def2-TZVPD, with no counterpoise correction. ωB97M-V is the main method, and each molecule has the spin that is lowest in it. Open shells are unrestricted, and so is a singlet saddle, pair's complex or molecule with a partly filled d shell, where ωB97X-D3(BJ) finds that lower. Those states were tested for stability only in that functional, from which the others start. The d⁰ molecules of Cr, Ru and Os were tested too, unless a doubt says otherwise, but are taken as open shells only where all four functionals prefer that by 8 kJ/mol or more, since exact exchange favours it. Other singlet molecules are restricted and untested. r²SCAN has no exact exchange, and usually puts barriers too low. Spin–orbit coupling is left out, but for the levels of free O, OH and halogen atoms, which are from separate first-order PBE0 runs in our DFT code.", "CCSD(T)": "On restricted Hartree–Fock orbitals with a frozen core, in def2-TZVPP, plus MP2's change on going to def2-QZVPP. It isn't extrapolated to a complete basis. Transition metals' outer s and p shells, and the d shells of Ga to Br and In to I, are correlated in these valence bases with no counterpoise correction, which overbinds their saddles and complexes (by up to 26 kJ/mol, or 39%, in a few tests in MP2).", "thermal_terms": "Ideal gases at 1 bar, of rigid rotors with unscaled harmonic vibrations, each in one conformer. The entropy of modes under about 100 cm⁻¹ is damped by Grimme's formula. All the methods share these terms."}, "known_errors": ["Against measurements on small molecules, ωB97M-V missed three of our five marks. Its reaction enthalpies are off by 7 kJ/mol on average (8%) in 27 cases with no transition metal, which passed, and by 20 (24%) in 14 with one, which missed. Its 16 rates of abstraction are off threefold on average, which passed. Its 12 other rates are off twentyfold, and their changes between like cases by 106%, which missed. The worst are its only two of transition metals: Ti(NMe2)4 with NH3 is ten million times too slow, for no known reason, and Fe(CO)4 with H2, which changes spin, 20,000 times too fast. Its 20 activation energies are off by 7 kJ/mol (42%), which missed. In that order CCSD(T), which lacks that Ti case, is off by 6%, 16%, elevenfold, eightfold and 21%. Four more cases have no calculated rate. Nearly all the rates are of silanes and germanes, and none is of Mo, W, Ru, Rh or Ir, nor of an exchange between centres, a silylation, an addition to an oxo or a transfer of O.", "In 47 random cases with a rate, most of them small, a separate search from other random starts gave one over ten times higher in 1 (2%), by 300,000 times, and over ten times lower in 2.", "DFT refines only the potential's lowest saddle for a stage, unless that fails. "], "molecules": {"MoOF4": {"spin": "singlet", "reacting_bonds": ["Mo–F 1.84 Å, order 0.90"], "charges_e": ["Mo +1.13"], "dipole_D": 0.24, "symmetry_number": 4}, "Si2H6": {"spin": "singlet", "reacting_bonds": ["Si–Si 2.33 Å, order 0.95"], "charges_e": ["Si +0.20"], "dipole_D": 0.0, "symmetry_number": 6}, "MoO(SiH3)F3": {"spin": "singlet", "reacting_bonds": ["Mo–Si 2.55 Å, order 0.92"], "charges_e": ["Mo +0.92"], "dipole_D": 1.5, "symmetry_number": 1}, "SiH3F": {"spin": "singlet", "reacting_bonds": ["Si–F 1.61 Å, order 1.06"], "charges_e": ["Si +0.43"], "dipole_D": 1.32, "symmetry_number": 3}}, "reaction_enthalpy_at_298_K_kJ_mol": {"ωB97M-V": -42.8, "PW6B95-D3(BJ)": -36.5, "PBE0-D3(BJ)": -23.9, "r²SCAN-D4": -9.1, "CCSD(T)": -43.5, "range": "34.4 kJ/mol, 110% of their mean size", "signs": "agree"}, "of_which_zero_point_kJ_mol": 1.9, "reaction_entropy_at_298_K_J_mol_K": 17.2, "ωB97M-V_reaction_free_energy_at_1_bar_kJ_mol": {"100 °C": -49.0, "200 °C": -50.4, "300 °C": -51.6, "400 °C": -52.8}, "paths": [{"whole_spin": "singlet", "tries": 192, "path": "The lowest found, which DFT didn't confirm whole, so it has no rate. A lower one may exist.", "stages": [{"repeated": "So it was repeated in ωB97X-V, which gave any structure and vibrations here.", "no_saddle_in_DFT": "The potential has one between the reactants' complex and the products' complex. DFT converged one from it, but its descents didn't reach those minima.", "electronic_energy_of_the_potentials_saddle_over_the_free_reactants_kJ_mol": {"ωB97M-V": 133.9, "PW6B95-D3(BJ)": 110.1, "PBE0-D3(BJ)": 119.7, "r²SCAN-D4": 113.3, "range": "23.8 kJ/mol, 20% of their mean size", "signs": "agree"}}]}], "doubts": ["Some of these results are doubtful; see the notes after them."], "notes_on_the_results": {"doubts": ["On the potential the singlet saddle's descent towards the reactants stops in a strained form, about 104 kJ/mol over them. The way between the two wasn't sought, so the barrier may be higher."]}, "run_times": ["search over shapes, conformers and spins, with the learned potential OrbMol-v2, 4 runs (5 to 9 atoms): 13 to 22 s each on 4 vCPUs (AMD EPYC, Intel Xeon).", "ωB97X-D3(BJ) relaxations and vibrations, and single points in four functionals, in PySCF, 2 runs (6 to 9 atoms): 175 to 502 s each on 8 vCPUs (AMD EPYC).", "ωB97X-D3(BJ) relaxations and vibrations, and single points in four functionals, in PySCF, 2 runs (5 to 8 atoms): 30 to 60 s each on 4 vCPUs (AMD EPYC).", "search for a reaction's path, with the learned potential OrbMol-v2, 2 runs (14 atoms): 310 to 561 s each on 16 vCPUs (AMD EPYC).", "ωB97X-D3(BJ) saddle search and vibrations, and single points in four functionals, in PySCF (14 atoms): 5,898 s on 16 vCPUs (AMD EPYC).", "ωB97X-V saddle search and vibrations, and single points in four functionals, in PySCF (14 atoms): 8,728 s on 32 vCPUs (AMD EPYC).", "CCSD(T) in a triple-zeta basis, and MP2 in that and a quadruple-zeta one, in PySCF (6 atoms): 485 s on 8 vCPUs (AMD EPYC).", "CCSD(T) in a triple-zeta basis, and MP2 in that and a quadruple-zeta one, in PySCF, 2 runs (5 to 8 atoms): 18 to 59 s each on 4 vCPUs (AMD EPYC).", "CCSD(T) in a triple-zeta basis, and MP2 in that and a quadruple-zeta one, in PySCF (9 atoms): 2,533 s on 16 vCPUs (AMD EPYC)."]}